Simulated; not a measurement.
{"material": "amorphous Si₅₅Y₄₅ oxynitride with 12% N", "family": "silicate, aluminate and oxynitride glasses", "design": {"Al": 0, "Mg": 0, "Sr": 0, "La": 0, "Y": 45, "Sc": 0, "Ta": 0, "Ti": 0, "nitrogen": 12}, "nominal_atomic_percent": {"Si": 20.56, "Y": 16.82, "O": 55.1, "N": 7.51}, "method": "One small cell of this glass, which a learned potential quenched from the melt. r²SCAN in the DFT code relaxed the atoms without spin, in a cell whose volume the potential had set, and HSE06 was run on the result. A gap lies between a cell's highest filled and lowest empty levels at Γ, so tail and defect states count. The formation energy is from the elements' crystals and O₂ and N₂ molecules, with no correction. The quench is many orders of magnitude faster than any real melt's, and the glass has no hydrogen or pores, so a deposited film may be denser or lighter. This composition may crystallise, unmix or lose nitrogen when it is really melted.", "check_against_measurements": "None of these values has been checked against measurements.", "atoms_in_the_cell": {"N": 6, "O": 44, "Si": 16, "Y": 14}, "shows_crystalline_order": false, "formation_energy_ev_per_atom": -3.081, "r2scan_gap_ev": 4.158, "hse06_gap_ev": 5.002, "relaxation": {"converged": true, "steps": 7, "energy_change_ev": -0.099, "largest_force_left_ev_per_angstrom": 0.05}, "structure_from_the_learned_potential": {"cubic_cell_side_angstrom": 10.23, "positions_angstrom": {"N": [[6.977, 5.899, 6.83], [1.414, 4.533, 6.201], [0.773, 9.008, 4.942], [5.51, 7.884, 5.382], [0.731, 4.715, 0.728], [4.918, 2.949, 4.017]], "O": [[3.191, 9.157, 6.088], [6.05, 8.467, 0.267], [4.81, 0.213, 4.509], [2.973, 8.938, 1.648], [7.435, 1.407, 4.076], [2.472, 2.722, 0.852], [6.217, 4.826, 0.06], [7.159, 3.514, 5.552], [5.592, 3.593, 7.757], [10.133, 1.429, 5.445], [7.297, 3.64, 2.882], [8.251, 6.117, 1.791], [0.273, 2.425, 2.395], [8.304, 6.99, 8.946], [5.435, 10.118, 7.069], [6.468, 5.968, 3.702], [1.989, 4.121, 3.151], [8.013, 8.574, 6.9], [9.58, 6.422, 6.497], [8.208, 7.824, 4.21], [0.891, 7.653, 2.133], [9.823, 1.536, 8.571], [3.611, 6.394, 1.954], [8.266, 3.711, 7.912], [9.216, 9.94, 2.693], [0.55, 5.594, 8.626], [0.709, 9.508, 8.167], [4.079, 0.984, 10.196], [2.957, 1.975, 5.599], [8.358, 2.905, 0.081], [7.132, 1.366, 8.646], [5.061, 7.319, 8.045], [8.964, 9.786, 10.123], [9.176, 4.998, 3.944], [2.422, 1.942, 8.403], [1.258, 0.545, 0.193], [2.397, 6.964, 4.429], [1.782, 7.18, 6.929], [6.42, 1.203, 1.267], [3.019, 1.058, 3.053], [3.105, 4.843, 9.154], [4.389, 5.482, 6.06], [6.251, 8.568, 2.85], [2.233, 6.978, 10.172]], "Si": [[1.718, 5.433, 9.791], [6.912, 4.184, 7.009], [4.804, 9.422, 5.799], [2.573, 1.53, 9.969], [8.252, 7.005, 7.308], [0.041, 0.103, 9.337], [3.901, 1.634, 4.295], [5.412, 6.626, 6.624], [6.575, 2.79, 4.207], [0.834, 5.851, 7.021], [2.404, 7.43, 1.522], [6.585, 7.6, 4.085], [2.054, 8.068, 5.583], [8.422, 2.297, 8.79], [1.352, 3.525, 1.741], [7.807, 5.191, 3.072]], "Y": [[1.236, 10.056, 2.637], [1.496, 0.6, 6.663], [4.871, 6.433, 10.051], [8.799, 9.959, 5.003], [3.335, 3.717, 7.187], [0.398, 3.365, 4.644], [5.756, 2.682, 9.998], [4.868, 10.038, 1.839], [6.703, 9.37, 8.585], [8.78, 5.136, 10.043], [8.01, 8.402, 1.404], [3.761, 5.234, 3.882], [8.372, 1.647, 2.001], [0.04, 6.93, 4.006]]}}, "structure_relaxed_by_dft": {"cubic_cell_side_angstrom": 10.23, "positions_angstrom": {"N": [[6.996, 5.892, 6.814], [1.43, 4.55, 6.197], [0.765, 8.983, 4.933], [5.54, 7.892, 5.366], [0.736, 4.77, 0.758], [4.903, 2.945, 4.026]], "O": [[3.197, 9.158, 6.026], [6.078, 8.464, 0.263], [4.812, 0.222, 4.47], [2.99, 8.923, 1.676], [7.43, 1.4, 4.06], [2.44, 2.761, 0.865], [6.227, 4.828, 0.061], [7.143, 3.492, 5.55], [5.586, 3.596, 7.752], [10.131, 1.399, 5.496], [7.277, 3.641, 2.88], [8.254, 6.089, 1.804], [0.231, 2.487, 2.412], [8.313, 6.963, 8.943], [5.406, 10.138, 7.026], [6.452, 5.965, 3.702], [1.968, 4.145, 3.183], [8.003, 8.56, 6.899], [9.608, 6.435, 6.507], [8.235, 7.787, 4.181], [0.894, 7.649, 2.115], [9.818, 1.516, 8.544], [3.607, 6.371, 1.95], [8.257, 3.705, 7.912], [9.209, 9.935, 2.706], [0.574, 5.604, 8.619], [0.693, 9.486, 8.205], [4.055, 1.014, 0.011], [2.92, 1.977, 5.591], [8.379, 2.899, 0.068], [7.127, 1.368, 8.634], [5.128, 7.359, 8.031], [8.949, 9.817, 10.154], [9.143, 4.986, 3.99], [2.413, 1.953, 8.426], [1.233, 0.572, 0.214], [2.4, 6.968, 4.401], [1.809, 7.191, 6.908], [6.418, 1.217, 1.256], [2.977, 1.072, 3.064], [3.117, 4.838, 9.17], [4.402, 5.501, 6.071], [6.275, 8.567, 2.836], [2.266, 6.988, 10.166]], "Si": [[1.725, 5.448, 9.794], [6.907, 4.177, 7.001], [4.81, 9.426, 5.756], [2.549, 1.56, 9.998], [8.273, 6.995, 7.307], [0.032, 0.102, 9.353], [3.872, 1.638, 4.298], [5.438, 6.635, 6.615], [6.565, 2.777, 4.202], [0.856, 5.873, 7.021], [2.413, 7.423, 1.515], [6.609, 7.593, 4.071], [2.061, 8.064, 5.556], [8.424, 2.289, 8.781], [1.328, 3.559, 1.769], [7.798, 5.182, 3.096]], "Y": [[1.241, 10.014, 2.654], [1.503, 0.578, 6.7], [4.874, 6.434, 10.034], [8.818, 9.931, 4.997], [3.34, 3.716, 7.185], [0.382, 3.342, 4.692], [5.753, 2.682, 9.985], [4.875, 10.059, 1.846], [6.664, 9.357, 8.544], [8.751, 5.113, 10.053], [8.023, 8.38, 1.396], [3.761, 5.247, 3.892], [8.381, 1.632, 1.988], [0.079, 6.878, 3.977]]}}, "run_times": ["a learned potential's quench at 7 K/ps in LAMMPS, 4 melts to a run, 4 runs (396 to 401 atoms): 3,582 to 3,708 s each on 4 vCPUs (AMD EPYC).", "a learned potential's quench of 6 small cells in LAMMPS (80 atoms): 224 s on 4 vCPUs (AMD EPYC).", "r²SCAN relaxation, 6 runs (80 to 83 atoms): 24 to 101 s each on 16 vCPUs (AMD EPYC, Intel Xeon).", "r²SCAN single point, 6 runs (80 to 83 atoms): 5 to 14 s each on 16 vCPUs (AMD EPYC, Intel Xeon).", "HSE06 single point, 6 runs (80 to 83 atoms): 19 to 41 s each on 16 vCPUs (AMD EPYC, Intel Xeon)."]}